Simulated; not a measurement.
{"formula": "Sr5Si2As6", "space_group": "Pbam", "property": "Bader charges", "method": {"name": "r²SCAN+rVV10, with Bader's analysis of the density", "program": "our DFT code", "known_error": "In our tests on over 100 crystals, our DFT code's and VASP's mean charges of an element differed by 0.01 e in the median, and by about 0.3 e at most, in perchlorates, where our DFT code's match a calculation with all the electrons."}, "notes": ["Sites are numbered by element in the order of the structure's list, and are given only where an element's atoms differ by 0.05 e or more.", "A Bader charge is not an oxidation state: in a salt it's usually smaller, and in an alloy it also counts how the atoms share the space.", "Our own script averages the atoms' charges, and gives any maximum of the density on a bond between two like atoms of a non-metal or metalloid to those atoms."], "caution": "The crystal's structure or ground state is in some doubt; see the notes after the results.", "values": {"mean_charges_e": {"Sr": 1.41, "Si": 0.8, "As": -1.45}, "charges_of_unlike_sites_e": {"As1": -1.17, "As2": -1.56, "As3": -1.6}, "mean_basin_volumes_Å3": {"Sr": 19.6, "Si": 16.6, "As": 36.1}}, "structure": {"cell": {"a": 12.245, "b": 13.937, "c": 4.076}, "sites": [["Sr", "2a", 0, 0, 0], ["Sr", "4g", 0.1207, 0.2369, 0], ["Sr", "4g", 0.125, 0.5703, 0], ["Si", "4h", 0.2212, 0.9009, 0.5], ["As", "4g", 0.143, 0.8161, 0], ["As", "4h", 0.0866, 0.3958, 0.5], ["As", "4h", 0.1766, 0.0677, 0.5]], "relaxed_in": "r²SCAN+rVV10", "starting_structure": "a guess, made by putting other elements into another crystal's structure, and relaxing or resizing it with learned potentials"}, "ground_state": {"method": "r²SCAN+rVV10", "program": "our DFT code", "energy_above_hull_meV_per_atom": 49, "magnetic_order": "none"}, "notes_on_the_results": {"notes": ["The remaining notes are on the crystal's structure and ground state.", "In r²SCAN+rVV10, a gap as narrow as this crystal's is often half the real one, or less."]}, "run_times": {"this_property": ["Our DFT code, r²SCAN+rVV10 single point with Bader charges (26 atoms, 81 k-points): 16 s on 16 vCPUs (AMD EPYC)."]}}